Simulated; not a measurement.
{"material": "P4₂/mnm TiO₂(110) on P-1 In₄Sn₃O₁₂(01-1)", "family": "junctions of semiconductors and insulators", "design": {"substrate": "In4Sn3O12", "film": "TiO2", "fit": 1}, "method": "One abrupt interface between two stoichiometric slabs in vacuum, at 0 K, with the film strained to the substrate. Indices are on the axes of each space group's standard setting. Each crystal was relaxed beforehand in r²SCAN+rVV10 in VASP. The learned potential PET-MAD ranked its faces and endings, and with D3 chose the arrangement, and but for magnetic metals and some other magnets set the film's thinning and inner displacements and each slab's far face, which DFT holds as they are. r²SCAN+rVV10 in our DFT code (PAW, 480 eV, dipole correction) relaxed up to 6 Å on each side of the interface, and the same atoms of each slab alone, for up to three pairs of endings. The values are those of the pair with the highest work of separation less the cost of its two cuts, which is the potential's less what the bare slabs gain in DFT. Band edges are those of the unstrained bulk crystals in HSE06, plus any spin–orbit shift from r²SCAN in VASP, lined up by the atoms' potentials in each slab's middle, and followed to the interface along any field there.", "check_against_measurements": {"summary": "The valence offsets were compared with published measurements on 103 pairs, whatever face was measured, and the conduction offsets on 40, many of them derived from measured gaps. They were 0.91 and 0.93 eV off (root mean square). Half of the valence offsets were within 0.38 eV, but 19 missed by over 1 eV, and the worst by 3.9 eV. Sorted afterwards, those with a face that is said to be made neutral by a partly filled plane, or with a warning of a field, did no better than predicting no change, and those with a gap of over 6 eV were about 1.2 eV off. The work and the dipole are unchecked. About a fifth of the library was added after this comparison: most of its magnets, ordered alloys and semimetals, every crystal of over 24 atoms, and those with Pr, Nd or a noble gas.", "properties": {"valence offset": {"bar": "missed, with a mean error in a change of 0.92 eV, against a bar of 0.35 and 1.76 for predicting no change", "least_change_taken_as_resolved": "0.95 eV"}, "conduction offset": {"bar": "missed, with a mean error in a change of 0.70 eV, against a bar of 0.35 and 1.42 for predicting no change", "least_change_taken_as_resolved": "0.95 eV"}}}, "warnings": ["Only those faces of In₄Sn₃O₁₂ that have small cells were tried, so it may have one of lower energy.", "In₄Sn₃O₁₂ is an ordered cell, which stands for a crystal whose mixed atoms are usually disordered.", "Nothing tests how far the two crystals would react in time, or whether this interface could be grown. Other faces, endings or oxygen contents can give very different values."], "caution": "Some of these results are doubtful; see the notes after them.", "substrate": {"formula": "In4Sn3O12", "space_group": "P-1", "lattice_lengths_A": [6.178, 6.266, 12.492], "face": "(01-1)", "cells_in_the_ending": 1, "outer_planes_before_relaxing": "O₂, O₃ at 0.4 Å, In₃O at 0.9 Å, InSn₃ at 1.2 Å", "on_the_relaxed_bare_face": "each element's outermost atom lies at a depth of 0.0 Å for O, 0.7 Å for In and 1.0 Å for Sn", "hse06_gap_eV": 2.78, "r2scan_rvv10_gap_without_spin_orbit_coupling_eV": 1.78, "spin_orbit_coupling_included": true, "bare_ionisation_energy_eV": 8.14, "bare_electron_affinity_eV": 5.36}, "film": {"formula": "TiO2", "space_group": "P4_2/mnm", "lattice_lengths_A": [4.587, 4.587, 2.957], "face": "(110)", "cells_in_the_ending": 1, "outer_planes_before_relaxing": "O, Ti₂O₂ at 1.3 Å, O at 2.5 Å", "on_the_relaxed_bare_face": "each element's outermost atom lies at a depth of 0.0 Å for O and 1.0 Å for Ti", "note": "The lattice lengths are the unstrained crystal's, and the bare levels the strained film's.", "hse06_gap_eV": 3.37, "r2scan_rvv10_gap_without_spin_orbit_coupling_eV": 2.21, "spin_orbit_coupling_included": false, "bare_ionisation_energy_eV": 8.05, "bare_electron_affinity_eV": 4.67}, "fit": "4 cells of TiO₂(110) on 1 of In₄Sn₃O₁₂(01-1), with [001] along [100], in 78.2 Å² and 296 atoms; the film is strained by +4.4% and −2.5% in the plane and −1.2% along its normal", "values": {"valence_offset_eV": 0.16, "conduction_offset_eV": 0.76, "work_of_separation_J_per_m2": 1.28, "shortest_distance_across_A": 1.88, "interface_dipole_eV": 0.07, "alignment": "staggered (type II), with the lower conduction edge in In₄Sn₃O₁₂ and the higher valence edge in TiO₂"}, "standard_errors": {}, "definitions": {"valence_offset_eV": "The film's valence edge less the substrate's.", "conduction_offset_eV": "The film's conduction edge less the substrate's.", "work_of_separation_J_per_m2": "The energy to part the interface into two relaxed slabs, with the film still strained.", "shortest_distance_across_A": "The shortest distance between an atom of the substrate and one of the film.", "interface_dipole_eV": "How far joining raises the film's levels against the substrate's, from where a common vacuum level puts them."}, "search": ["the learned potential PET-MAD, with D3's dispersion, relaxed 32 placings of 2 pairs of endings, and has a work of separation of 1.26 J/m² for this one", "In₄Sn₃O₁₂ ends, before relaxing and in one cell of its face, in O₂, O₃ at 0.4 Å, In₃O at 0.9 Å, InSn₃ at 1.2 Å", "TiO₂ ends, before relaxing and in one cell of its face, in O, Ti₂O₂ at 1.3 Å, O at 2.5 Å"], "other_endings": ["in the same DFT with In₄Sn₃O₁₂ ending in O₄, O₂ at 0.6 Å, InSn₃ at 0.9 Å, In₃O at 1.2 Å, which ranks 0.20 J/m² behind: valence offset +0.41 eV, conduction offset +1.00 eV, dipole +0.23 eV and work of separation 1.06 J/m², with a bare ionisation energy of 8.23 eV for In₄Sn₃O₁₂ and Ti–O nearest across (its joined cell's furthest atom, of O, moved 0.79 Å)"], "bonding": "shortest distance across 1.88 Å (Ti–O, the film's atom first); contacts within 1.17 times their covalent radii and 0.7 Å of both atoms' shortest: Ti–O 3.8 per nm² at 1.88–1.95 Å, O–Sn 2.6 per nm² at 2.15–2.18 Å, O–In 2.6 per nm² at 2.27–2.30 Å", "structure": {"cell_A": [[6.178, 0.0, 0.0], [-3.084, 12.652, 0.0], [0.0, 0.0, 56.0]], "symbols": "O O O O O O In In In Sn Sn Sn In O O O O O O O O O O O O In Sn Sn Sn In In In O O O O O O O O O O O O In In In Sn Sn Sn In O O O O O O O O O O O O In Sn Sn Sn In In In O O O O O O O O O O O O In In In Sn Sn Sn In O O O O O O O O O O O O In Sn Sn Sn In In In O O O O O O O O O O O O In In In Sn Sn Sn In O O O O O O O O O O O O In Sn Sn Sn In In In O O O O O O O Ti Ti O O O O Ti Ti O O O O Ti Ti O O O O Ti Ti O O O O Ti Ti O O O O Ti Ti O O O O Ti Ti O O O O Ti Ti O O O O Ti Ti O O O O Ti Ti O O O O Ti Ti O O O O Ti Ti O O O O Ti Ti O O O O Ti Ti O O O O Ti Ti O O O O Ti Ti O O O O Ti Ti O O O O Ti Ti O O O O Ti Ti O O O O Ti Ti O O O O Ti Ti O O O O Ti Ti O O O O Ti Ti O O O O Ti Ti O O O", "substrate_atoms": 152, "positions_from_the_learned_potential_A": [[4.72, 4.4, 6.97], [1.53, 2.59, 6.95], [1.52, 6.14, 7.23], [4.94, 0.69, 7.18], [1.77, 10.11, 7.31], [-1.67, 11.74, 7.41], [3.75, 2.61, 7.65], [0.52, 11.78, 7.77], [3.57, 5.91, 7.95], [3.65, 9.95, 7.99], [0.87, 7.89, 8.09], [0.65, 1.05, 7.95], [0.52, 4.36, 7.91], [2.97, 8.02, 8.24], [-0.57, 9.37, 8.24], [-0.71, 6.54, 8.66], [2.71, 1.04, 8.72], [2.76, 4.13, 8.85], [-0.47, 2.64, 8.86], [0.65, 11.52, 9.86], [3.53, 10.11, 10.0], [0.54, 0.42, 10.0], [0.87, 7.94, 10.15], [0.67, 4.87, 10.29], [3.45, 6.26, 10.5], [-0.37, 9.85, 10.65], [2.54, 0.56, 10.71], [-0.62, 6.37, 10.75], [2.6, 4.37, 10.85], [2.77, 8.27, 10.96], [-0.29, 2.52, 10.94], [2.49, 11.69, 11.1], [1.86, 2.45, 11.18], [4.52, 4.04, 11.46], [4.38, 0.95, 11.48], [-1.35, 8.26, 11.58], [-1.13, 11.54, 11.81], [1.5, 9.93, 11.91], [-0.31, 6.17, 12.76], [2.28, 4.56, 12.86], [2.5, 7.82, 13.09], [-0.16, 2.48, 13.17], [2.75, 12.05, 13.22], [2.31, 0.96, 13.5], [4.83, 4.43, 13.57], [4.49, 0.95, 13.68], [-1.59, 7.83, 13.74], [-1.52, 11.71, 13.83], [1.75, 9.7, 13.91], [1.67, 2.87, 13.94], [1.53, 6.24, 14.04], [-2.34, 9.83, 14.14], [0.42, 11.22, 14.37], [0.3, 8.26, 14.54], [3.68, 2.97, 14.6], [3.89, 5.99, 14.71], [0.52, 4.49, 14.81], [4.71, 0.8, 15.76], [-1.75, 11.94, 15.86], [1.55, 2.31, 15.97], [1.85, 9.67, 16.03], [1.73, 6.72, 16.2], [-1.7, 8.11, 16.44], [0.61, 11.7, 16.53], [3.56, 2.41, 16.64], [0.39, 8.24, 16.66], [3.66, 6.23, 16.74], [-2.44, 10.11, 16.83], [0.74, 4.33, 16.89], [0.39, 0.86, 17.0], [2.91, 4.32, 17.07], [-0.6, 5.89, 17.35], [5.39, 2.8, 17.4], [-0.36, 10.12, 17.48], [2.94, 0.73, 17.71], [2.45, 11.76, 17.81], [0.7, 8.02, 18.67], [3.29, 6.4, 18.76], [3.52, 9.66, 18.99], [0.85, 4.32, 19.07], [0.67, 1.24, 19.12], [3.33, 2.81, 19.4], [-0.33, 6.27, 19.48], [-0.68, 2.8, 19.58], [-0.58, 9.67, 19.64], [2.58, 0.9, 19.73], [2.76, 11.54, 19.81], [2.68, 4.72, 19.84], [2.54, 8.08, 19.95], [-1.33, 11.67, 20.04], [4.51, 0.41, 20.27], [1.31, 10.11, 20.44], [4.69, 4.82, 20.5], [-1.28, 7.83, 20.62], [1.53, 6.33, 20.71], [-0.46, 2.64, 21.66], [2.35, 1.13, 21.76], [2.56, 4.15, 21.88], [2.86, 11.52, 21.93], [2.74, 8.56, 22.11], [-0.69, 9.95, 22.34], [4.71, 0.89, 22.43], [4.57, 4.25, 22.54], [1.4, 10.08, 22.57], [-1.5, 8.07, 22.65], [-1.43, 11.95, 22.74], [1.75, 6.17, 22.79], [1.4, 2.7, 22.9], [3.92, 6.16, 22.98], [0.41, 7.73, 23.26], [0.22, 4.65, 23.3], [0.65, 11.96, 23.38], [3.96, 2.57, 23.61], [0.37, 0.95, 23.71], [1.67, 9.86, 24.59], [-1.85, 8.27, 24.66], [-1.63, 11.49, 24.89], [1.86, 6.17, 24.99], [1.67, 3.06, 24.98], [4.28, 4.64, 25.45], [0.66, 8.07, 25.4], [0.33, 4.6, 25.52], [0.45, 11.48, 25.53], [3.59, 2.71, 25.64], [0.73, 0.8, 25.68], [3.68, 6.6, 25.74], [3.54, 9.97, 25.83], [2.81, 0.81, 25.84], [-0.57, 2.41, 26.19], [2.32, 12.1, 26.28], [-0.52, 6.55, 26.33], [-0.31, 9.61, 26.56], [2.57, 8.22, 26.58], [0.88, 4.7, 27.7], [2.87, 2.85, 27.5], [3.64, 6.38, 28.04], [0.9, 0.72, 27.82], [3.5, 10.37, 27.99], [0.44, 11.54, 28.25], [-0.06, 2.72, 28.29], [-0.52, 6.02, 28.46], [2.44, 12.04, 28.41], [-0.07, 9.62, 28.58], [2.75, 1.03, 28.68], [2.86, 8.27, 28.69], [2.75, 4.48, 28.8], [-1.45, 8.92, 29.81], [1.65, 9.51, 29.84], [0.63, 7.66, 28.48], [4.77, 1.23, 28.85], [4.85, 4.19, 29.0], [1.67, 2.77, 29.76], [1.97, 2.82, 49.05], [-1.17, 12.32, 47.59], [0.52, 2.83, 48.04], [0.37, 0.85, 47.91], [-2.71, 11.13, 47.91], [1.83, 2.83, 46.52], [-1.2, 12.32, 45.82], [1.84, 2.82, 44.7], [-2.78, 12.31, 44.46], [3.41, 10.42, 44.59], [0.32, 1.56, 44.59], [-1.22, 12.32, 43.32], [1.86, 2.83, 42.62], [-1.22, 12.32, 41.37], [0.32, 2.83, 41.37], [0.32, 0.9, 41.37], [3.41, 11.09, 41.37], [1.86, 2.83, 40.12], [-1.22, 12.32, 39.42], [1.86, 2.83, 38.17], [-2.77, 12.32, 38.17], [3.41, 10.38, 38.17], [0.32, 1.6, 38.17], [-1.22, 12.32, 36.92], [1.86, 2.83, 36.22], [-1.32, 12.3, 34.92], [0.24, 2.83, 35.1], [0.31, 0.92, 34.94], [3.43, 11.09, 34.94], [1.9, 2.82, 33.66], [-1.12, 12.39, 33.01], [1.72, 2.83, 31.63], [-2.54, 12.31, 31.62], [3.52, 10.37, 31.84], [0.25, 1.61, 31.72], [-1.19, 12.45, 30.44], [-1.12, 9.15, 49.05], [-1.17, 5.99, 47.59], [3.61, 9.16, 48.04], [3.47, 7.18, 47.91], [3.46, 4.8, 47.91], [-1.25, 9.15, 46.52], [-1.2, 5.99, 45.82], [-1.24, 9.14, 44.7], [3.4, 5.98, 44.46], [3.41, 4.09, 44.59], [3.41, 7.89, 44.59], [-1.22, 5.99, 43.32], [-1.22, 9.16, 42.62], [-1.22, 5.99, 41.37], [3.41, 9.15, 41.37], [3.41, 7.22, 41.37], [3.41, 4.76, 41.37], [-1.22, 9.15, 40.12], [-1.22, 5.99, 39.42], [-1.22, 9.15, 38.17], [3.41, 5.99, 38.17], [3.41, 4.06, 38.17], [3.41, 7.92, 38.17], [-1.22, 5.99, 36.92], [-1.22, 9.16, 36.22], [-1.32, 5.96, 34.98], [3.23, 9.15, 34.94], [3.39, 7.21, 34.97], [3.44, 4.74, 34.98], [-1.24, 9.06, 33.7], [-1.24, 6.0, 33.03], [-1.31, 9.07, 31.73], [3.55, 6.01, 31.84], [3.45, 4.07, 31.58], [3.28, 7.91, 31.65], [-1.06, 6.19, 30.53], [5.06, 2.82, 49.05], [1.92, 12.32, 47.59], [3.61, 2.83, 48.04], [3.46, 0.85, 47.91], [0.38, 11.13, 47.91], [4.92, 2.83, 46.52], [1.89, 12.32, 45.82], [4.93, 2.82, 44.7], [0.31, 12.31, 44.46], [0.32, 10.42, 44.59], [3.41, 1.56, 44.59], [1.87, 12.32, 43.32], [4.95, 2.83, 42.62], [1.87, 12.32, 41.37], [3.41, 2.83, 41.37], [3.41, 0.9, 41.37], [0.32, 11.09, 41.37], [4.95, 2.83, 40.12], [1.87, 12.32, 39.42], [4.95, 2.83, 38.17], [0.32, 12.32, 38.17], [0.32, 10.38, 38.17], [3.41, 1.6, 38.17], [1.87, 12.32, 36.92], [4.95, 2.83, 36.22], [1.76, 12.32, 34.97], [3.24, 2.82, 34.89], [3.43, 0.92, 35.0], [0.31, 11.08, 34.97], [4.91, 2.84, 33.71], [1.84, 12.33, 33.04], [4.89, 2.85, 31.94], [0.5, 12.32, 31.79], [0.18, 10.41, 31.73], [3.5, 1.6, 31.58], [2.06, 12.09, 30.55], [1.97, 9.15, 49.05], [1.91, 5.99, 47.59], [0.52, 9.16, 48.04], [0.38, 7.18, 47.91], [0.37, 4.8, 47.91], [1.83, 9.15, 46.52], [1.88, 5.99, 45.82], [1.84, 9.14, 44.7], [0.31, 5.98, 44.46], [0.32, 4.09, 44.59], [0.32, 7.89, 44.59], [1.86, 5.99, 43.32], [1.87, 9.16, 42.62], [1.86, 5.99, 41.37], [0.32, 9.15, 41.37], [0.32, 7.22, 41.37], [0.32, 4.76, 41.37], [1.87, 9.15, 40.12], [1.86, 5.99, 39.42], [1.87, 9.15, 38.17], [0.32, 5.99, 38.17], [0.32, 4.06, 38.17], [0.32, 7.92, 38.17], [1.86, 5.99, 36.92], [1.87, 9.16, 36.22], [1.78, 6.03, 34.93], [0.15, 9.16, 34.95], [0.35, 7.21, 34.95], [0.32, 4.74, 34.94], [1.85, 9.22, 33.71], [1.96, 5.95, 32.99], [1.78, 9.3, 31.72], [0.52, 6.05, 31.58], [0.29, 4.06, 31.72], [0.43, 7.95, 31.79], [1.88, 5.85, 30.38]], "relaxed_positions_A": [[4.72, 4.4, 6.97], [1.53, 2.59, 6.95], [1.52, 6.14, 7.23], [4.94, 0.69, 7.18], [1.77, 10.11, 7.31], [-1.67, 11.74, 7.41], [3.75, 2.61, 7.65], [0.52, 11.78, 7.77], [3.57, 5.91, 7.95], [3.65, 9.95, 7.99], [0.87, 7.89, 8.09], [0.65, 1.05, 7.95], [0.52, 4.36, 7.91], [2.97, 8.02, 8.24], [-0.57, 9.37, 8.24], [-0.71, 6.54, 8.66], [2.71, 1.04, 8.72], [2.76, 4.13, 8.85], [-0.47, 2.64, 8.86], [0.65, 11.52, 9.86], [3.53, 10.11, 10.0], [0.54, 0.42, 10.0], [0.87, 7.94, 10.15], [0.67, 4.87, 10.29], [3.45, 6.26, 10.5], [-0.37, 9.85, 10.65], [2.54, 0.56, 10.71], [-0.62, 6.37, 10.75], [2.6, 4.37, 10.85], [2.77, 8.27, 10.96], [-0.29, 2.52, 10.94], [2.49, 11.69, 11.1], [1.86, 2.45, 11.18], [4.52, 4.04, 11.46], [4.38, 0.95, 11.48], [-1.35, 8.26, 11.58], [-1.13, 11.54, 11.81], [1.5, 9.93, 11.91], [-0.31, 6.17, 12.76], [2.28, 4.56, 12.86], [2.5, 7.82, 13.09], [-0.16, 2.48, 13.17], [2.75, 12.05, 13.22], [2.31, 0.96, 13.5], [4.83, 4.43, 13.57], [4.49, 0.95, 13.68], [-1.59, 7.83, 13.74], [-1.52, 11.71, 13.83], [1.75, 9.7, 13.91], [1.67, 2.87, 13.94], [1.53, 6.24, 14.04], [-2.34, 9.83, 14.14], [0.42, 11.22, 14.37], [0.3, 8.26, 14.54], [3.68, 2.97, 14.6], [3.89, 5.99, 14.71], [0.52, 4.49, 14.81], [4.71, 0.8, 15.76], [-1.75, 11.94, 15.86], [1.55, 2.31, 15.97], [1.85, 9.67, 16.03], [1.73, 6.72, 16.2], [-1.7, 8.11, 16.44], [0.61, 11.7, 16.53], [3.56, 2.41, 16.64], [0.39, 8.24, 16.66], [3.66, 6.23, 16.74], [-2.44, 10.11, 16.83], [0.74, 4.33, 16.89], [0.39, 0.86, 17.0], [2.91, 4.32, 17.07], [-0.6, 5.89, 17.35], [5.39, 2.8, 17.4], [-0.36, 10.12, 17.48], [2.94, 0.73, 17.71], [2.45, 11.76, 17.81], [0.7, 8.02, 18.67], [3.29, 6.4, 18.76], [3.52, 9.66, 18.99], [0.85, 4.32, 19.07], [0.67, 1.24, 19.12], [3.33, 2.81, 19.4], [-0.33, 6.27, 19.48], [-0.68, 2.8, 19.58], [-0.58, 9.67, 19.64], [2.58, 0.9, 19.73], [2.76, 11.54, 19.81], [2.68, 4.72, 19.84], [2.54, 8.08, 19.95], [-1.33, 11.67, 20.04], [4.51, 0.41, 20.27], [1.31, 10.11, 20.44], [4.69, 4.82, 20.5], [-1.28, 7.83, 20.62], [1.53, 6.33, 20.71], [-0.46, 2.64, 21.66], [2.35, 1.13, 21.76], [2.56, 4.15, 21.88], [2.86, 11.52, 21.93], [2.74, 8.56, 22.11], [-0.69, 9.95, 22.34], [4.71, 0.89, 22.43], [4.57, 4.25, 22.54], [1.4, 10.08, 22.57], [-1.5, 8.07, 22.65], [-1.43, 11.95, 22.74], [1.75, 6.17, 22.79], [1.4, 2.7, 22.9], [3.92, 6.16, 22.98], [0.41, 7.73, 23.26], [0.22, 4.65, 23.3], [0.65, 11.96, 23.38], [3.96, 2.57, 23.61], [0.37, 0.95, 23.71], [1.67, 9.85, 24.59], [-1.87, 8.26, 24.65], [-1.63, 11.48, 24.89], [1.86, 6.17, 24.99], [1.67, 3.07, 24.97], [4.27, 4.64, 25.44], [0.66, 8.06, 25.4], [0.33, 4.6, 25.52], [0.44, 11.48, 25.53], [3.58, 2.72, 25.64], [0.73, 0.79, 25.68], [3.68, 6.6, 25.75], [3.54, 9.96, 25.83], [2.81, 0.81, 25.82], [-0.57, 2.41, 26.18], [2.32, 12.11, 26.27], [-0.53, 6.56, 26.33], [-0.31, 9.6, 26.56], [2.57, 8.21, 26.59], [0.87, 4.7, 27.7], [2.88, 2.86, 27.5], [3.64, 6.37, 28.03], [0.9, 0.71, 27.81], [3.5, 10.38, 27.98], [0.43, 11.54, 28.23], [-0.06, 2.72, 28.28], [-0.53, 6.01, 28.46], [2.43, 12.04, 28.4], [-0.08, 9.61, 28.58], [2.74, 1.03, 28.68], [2.84, 8.26, 28.7], [2.75, 4.48, 28.8], [-1.46, 8.92, 29.81], [1.64, 9.51, 29.84], [0.62, 7.65, 28.48], [4.76, 1.22, 28.83], [4.84, 4.19, 29.01], [1.68, 2.76, 29.76], [1.95, 2.83, 49.04], [-1.19, 12.32, 47.58], [0.5, 2.83, 48.02], [0.36, 0.85, 47.89], [-2.73, 11.13, 47.9], [1.82, 2.83, 46.5], [-1.22, 12.32, 45.81], [1.83, 2.82, 44.68], [-2.79, 12.31, 44.44], [3.4, 10.42, 44.58], [0.3, 1.57, 44.58], [-1.24, 12.32, 43.31], [1.85, 2.83, 42.61], [-1.24, 12.32, 41.36], [0.3, 2.83, 41.36], [0.3, 0.9, 41.36], [3.4, 11.09, 41.36], [1.85, 2.83, 40.1], [-1.24, 12.32, 39.41], [1.85, 2.83, 38.15], [-2.78, 12.32, 38.15], [3.4, 10.39, 38.15], [0.3, 1.6, 38.15], [-1.24, 12.32, 36.9], [1.85, 2.83, 36.2], [-1.24, 12.27, 34.92], [0.24, 2.83, 35.07], [0.29, 0.92, 34.94], [3.43, 11.09, 34.93], [1.88, 2.82, 33.65], [-1.14, 12.4, 33.0], [1.73, 2.77, 31.64], [-2.54, 12.29, 31.63], [3.51, 10.38, 31.84], [0.24, 1.61, 31.7], [-1.18, 12.45, 30.43], [-1.13, 9.15, 49.04], [-1.19, 6.0, 47.58], [3.59, 9.16, 48.02], [3.45, 7.18, 47.89], [3.45, 4.8, 47.9], [-1.27, 9.16, 46.5], [-1.22, 5.99, 45.81], [-1.26, 9.15, 44.68], [3.38, 5.98, 44.44], [3.39, 4.1, 44.58], [3.4, 7.89, 44.58], [-1.24, 5.99, 43.31], [-1.24, 9.16, 42.61], [-1.24, 6.0, 41.36], [3.4, 9.16, 41.36], [3.4, 7.23, 41.36], [3.39, 4.76, 41.36], [-1.24, 9.16, 40.1], [-1.24, 6.0, 39.41], [-1.24, 9.16, 38.15], [3.39, 6.0, 38.15], [3.39, 4.06, 38.15], [3.39, 7.93, 38.15], [-1.24, 5.99, 36.9], [-1.24, 9.16, 36.2], [-1.28, 5.99, 34.97], [3.25, 9.16, 34.92], [3.38, 7.22, 34.96], [3.41, 4.75, 34.97], [-1.25, 9.06, 33.69], [-1.23, 6.01, 33.02], [-1.24, 9.04, 31.74], [3.62, 6.03, 31.76], [3.44, 4.09, 31.58], [3.27, 7.93, 31.66], [-1.08, 6.2, 30.53], [5.04, 2.83, 49.04], [1.9, 12.32, 47.58], [3.59, 2.83, 48.02], [3.45, 0.85, 47.89], [0.36, 11.13, 47.9], [4.91, 2.83, 46.5], [1.87, 12.32, 45.81], [4.92, 2.82, 44.68], [0.3, 12.31, 44.44], [0.31, 10.42, 44.58], [3.39, 1.57, 44.58], [1.85, 12.32, 43.31], [4.94, 2.83, 42.61], [1.85, 12.32, 41.36], [3.39, 2.83, 41.36], [3.39, 0.9, 41.36], [0.31, 11.09, 41.36], [4.94, 2.83, 40.1], [1.85, 12.32, 39.41], [4.94, 2.83, 38.15], [0.31, 12.32, 38.15], [0.31, 10.39, 38.15], [3.39, 1.6, 38.15], [1.85, 12.32, 36.9], [4.94, 2.83, 36.2], [1.84, 12.36, 34.96], [3.25, 2.83, 34.89], [3.43, 0.92, 34.98], [0.29, 11.09, 34.95], [4.91, 2.85, 33.69], [1.83, 12.32, 33.03], [4.9, 2.9, 31.92], [0.51, 12.33, 31.75], [0.17, 10.41, 31.73], [3.48, 1.61, 31.57], [2.04, 12.09, 30.54], [1.96, 9.15, 49.04], [1.9, 6.0, 47.58], [0.51, 9.16, 48.02], [0.36, 7.18, 47.89], [0.36, 4.8, 47.9], [1.82, 9.16, 46.5], [1.87, 5.99, 45.81], [1.83, 9.15, 44.68], [0.29, 5.98, 44.44], [0.31, 4.1, 44.58], [0.31, 7.89, 44.58], [1.85, 5.99, 43.31], [1.85, 9.16, 42.61], [1.85, 6.0, 41.36], [0.31, 9.16, 41.36], [0.31, 7.23, 41.36], [0.3, 4.76, 41.36], [1.85, 9.16, 40.1], [1.85, 6.0, 39.41], [1.85, 9.16, 38.15], [0.31, 6.0, 38.15], [0.31, 4.06, 38.15], [0.31, 7.93, 38.15], [1.85, 5.99, 36.9], [1.85, 9.16, 36.2], [1.81, 6.0, 34.92], [0.17, 9.15, 34.94], [0.33, 7.22, 34.95], [0.31, 4.75, 34.94], [1.83, 9.22, 33.7], [1.93, 5.96, 32.99], [1.84, 9.33, 31.72], [0.57, 6.05, 31.63], [0.29, 4.07, 31.7], [0.42, 7.95, 31.77], [1.91, 5.88, 30.38]], "largest_force_eV_per_A": 0.071}, "notes_on_the_results": {"warnings": ["The joined cell has rearranged, moving an atom of O in In₄Sn₃O₁₂ by 1.5 Å, and another search could end elsewhere."]}, "run_times": ["structure search with the learned potential PET-MAD and D3 (296 atoms): 1,371 s on 16 vCPUs (AMD EPYC).", "r²SCAN+rVV10 potentials and edges of a bulk crystal in our DFT code, 2 runs (6 to 38 atoms): 4 to 14 s each on 16 vCPUs (AMD EPYC).", "HSE06 band edges of a bulk crystal in our DFT code (38 atoms): 17 s on 60 vCPUs (AMD EPYC).", "HSE06 band edges of a bulk crystal in our DFT code (6 atoms): 6 s on 16 vCPUs (AMD EPYC).", "r²SCAN+rVV10 relaxation of a slab in our DFT code, 2 runs (296 atoms): 654 to 1,741 s each on 60 vCPUs (AMD EPYC, Intel Xeon).", "r²SCAN+rVV10 single point of a slab in our DFT code, 2 runs (296 atoms): 343 to 462 s each on 60 vCPUs (Intel Xeon).", "r²SCAN+rVV10 relaxation of a slab in our DFT code, 3 runs (144 to 152 atoms): 161 to 177 s each on 16 vCPUs (AMD EPYC).", "r²SCAN+rVV10 single point of a slab in our DFT code, 3 runs (144 to 152 atoms): 84 to 209 s each on 16 vCPUs (AMD EPYC, Intel Xeon)."]}